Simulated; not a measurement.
{"formula": "KNa2At3", "space_group": "I4/mmm", "property": "Bader charges", "method": {"name": "r²SCAN+rVV10, with Bader's analysis of the density", "program": "our DFT code", "known_error": "In our tests on over 100 crystals, our DFT code's and VASP's mean charges of an element differed by 0.01 e in the median, and by about 0.3 e at most, in perchlorates, where our DFT code's match a calculation with all the electrons."}, "notes": ["A Bader charge is not an oxidation state: in a salt it's usually smaller, and in an alloy it also counts how the atoms share the space.", "Our own script averages the atoms' charges, and gives any maximum of the density on a bond between two like atoms of a non-metal or metalloid to those atoms.", "The values leave out spin–orbit coupling.", "The remaining notes are on the crystal's structure and ground state.", "Nearly all the compounds of At from which the hull is built are copies of like elements' compounds, so a missing competing phase is likelier than usual.", "Spin–orbit coupling, left out unless a result names it, is strong in At. In our r²SCAN tests it raised four astatides' formation energies by 0.2 eV per At atom, lowered KAtF₄'s by as much, and narrowed the astatides' gaps by up to 0.9 eV.", "The gap in r²SCAN+rVV10 is typically 20 to 30% too narrow, by our tests.", "With spin–orbit coupling a gap in r²SCAN+rVV10 is usually too narrow, so it needn't be nearer the real one than the gap without."], "structure": {"cell": {"a": 4.837, "c": 20.273}, "sites": [["K", "2a", 0, 0, 0], ["Na", "4e", 0, 0, 0.3332], ["At", "2b", 0, 0, 0.5], ["At", "4e", 0, 0, 0.1726]], "relaxed_in": "r²SCAN+rVV10", "starting_structure": "a guess, made by putting other elements into another crystal's structure, with its cell estimated from like compounds, by learned potentials and a fit to DFT's volumes"}, "values": {"mean_charges_e": {"K": 0.79, "Na": 0.87, "At": -0.84}, "mean_basin_volumes_Å3": {"K": 21.3, "Na": 11.3, "At": 64.5}}, "ground_state": {"method": "r²SCAN+rVV10", "program": "our DFT code", "energy_above_hull_meV_per_atom": 22, "magnetic_order": "none"}, "run_times": {"this_property": ["Our DFT code, r²SCAN+rVV10 single point with Bader charges (6 atoms, 243 k-points): 21 s on 4 vCPUs (Intel Xeon)."]}}